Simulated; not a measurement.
{"series": "On the (111) face of a bixbyite oxide, a metal atom takes 3 Cl and then 2 NMe₃", "what_changes": "the compound", "about": "These values are gathered from the members' own records, and the series may have further members that aren't given here. A pair of members is compared in the methods that have both. The methods disagree on it if two put it in opposite orders, each by more than any stated margin, and it's otherwise too close to tell if one is within that margin. Signs are counted likewise. A percentage is null where the mean size is within the margin. Agreement between methods doesn't show that they're right.", "quantities": [{"quantity": "the energy of the whole removal from this site, in eV", "methods_and_checks": ["A model of a step in thermal atomic layer etching. Materials and reagents are varied systematically, so this pair needn't be a known or workable etch. Each value is the energy of its equation's right side less the left, so a large positive one is a very unfavourable step. What isn't in square brackets is a gas. Each gas is the one written molecule, though some would condense or form dimers, as those of Al and Ga do strongly. Plane-wave PAW DFT, with no zero-point terms. Learned potentials proposed the structures, r²SCAN+rVV10 converged them, and any other method is a single point on those. RPBE has no dispersion term, so can put a state that dispersion binds, as it does a large adsorbed molecule, far too high. This sort of step hasn't been checked against measurements on surfaces. With two or more ligands on the atom, one search alone can miss a far lower form. "], "members": [{"member": "In₂O₃", "note": "[surface] + 3 HCl + 2 NMe₃ → [vacancy, 3 H] + InCl₃(NMe₃)₂.", "r²SCAN+rVV10": -4.05, "HSE06-D3(BJ)": -3.99, "rev-vdW-DF2": -3.68, "RPBE": -2.86, "ωB97M-V": -4.05}, {"member": "Y₂O₃", "note": "[surface] + 3 HCl + 2 NMe₃ → [vacancy, 3 H] + YCl₃(NMe₃)₂. Its own record lists a doubt.", "r²SCAN+rVV10": -3.28, "HSE06-D3(BJ)": -3.19, "rev-vdW-DF2": -2.94, "RPBE": -2.56, "ωB97M-V": -3.22}], "agreement": {"margin": 0.03, "all methods but RPBE": {"on_each_member's_sign": {"agree": 2, "disagree": 0}, "on_each_pair's_order": {"agree": 1, "disagree": 0}}, "all methods": {"on_each_member's_sign": {"agree": 2, "disagree": 0}, "on_each_pair's_order": {"agree": 1, "disagree": 0}}, "HSE06-D3(BJ) against r²SCAN+rVV10": {"on_each_member's_sign": {"agree": 2, "disagree": 0}, "on_each_pair's_order": {"agree": 1, "disagree": 0}, "mean_difference": 0.075, "mean_absolute_difference_as_percent_of_the_mean_size": 2.0, "mean_absolute_difference_in_changes_between_members_as_percent_of_their_mean_size": 3.9}, "rev-vdW-DF2 against r²SCAN+rVV10": {"on_each_member's_sign": {"agree": 2, "disagree": 0}, "on_each_pair's_order": {"agree": 1, "disagree": 0}, "mean_difference": 0.355, "mean_absolute_difference_as_percent_of_the_mean_size": 9.7, "mean_absolute_difference_in_changes_between_members_as_percent_of_their_mean_size": 3.9}, "ωB97M-V against r²SCAN+rVV10": {"on_each_member's_sign": {"agree": 2, "disagree": 0}, "on_each_pair's_order": {"agree": 1, "disagree": 0}, "mean_difference": 0.03, "mean_absolute_difference_as_percent_of_the_mean_size": 0.8, "mean_absolute_difference_in_changes_between_members_as_percent_of_their_mean_size": 7.8}, "RPBE against r²SCAN+rVV10": {"on_each_member's_sign": {"agree": 2, "disagree": 0}, "on_each_pair's_order": {"agree": 1, "disagree": 0}, "mean_difference": 0.955, "mean_absolute_difference_as_percent_of_the_mean_size": 26.1, "mean_absolute_difference_in_changes_between_members_as_percent_of_their_mean_size": 61.0}}}, {"quantity": "the energy of the whole removal from the bulk crystal, in eV", "methods_and_checks": ["A model of a step in thermal atomic layer etching. Materials and reagents are varied systematically, so this pair needn't be a known or workable etch. Each value is the energy of its equation's right side less the left, so a large positive one is a very unfavourable step. What isn't in square brackets is a gas. Each gas is the one written molecule, though some would condense or form dimers, as those of Al and Ga do strongly. Plane-wave PAW DFT, with no zero-point terms. Learned potentials proposed the structures, r²SCAN+rVV10 converged them, and any other method is a single point on those. RPBE has no dispersion term, so can put a state that dispersion binds, as it does a large adsorbed molecule, far too high. This sort of step hasn't been checked against measurements on surfaces. With two or more ligands on the atom, one search alone can miss a far lower form. "], "members": [{"member": "In₂O₃", "note": "[In's share of the crystal] + 3 HCl + 2 NMe₃ → InCl₃(NMe₃)₂ + 1.5 H₂O.", "r²SCAN+rVV10": -2.82, "HSE06-D3(BJ)": -2.85, "rev-vdW-DF2": -2.76, "RPBE": -2.54, "ωB97M-V": -2.87}, {"member": "Y₂O₃", "note": "[Y's share of the crystal] + 3 HCl + 2 NMe₃ → YCl₃(NMe₃)₂ + 1.5 H₂O. Its own record lists a doubt.", "r²SCAN+rVV10": -1.87, "HSE06-D3(BJ)": -1.79, "rev-vdW-DF2": -1.7, "RPBE": -1.68, "ωB97M-V": -1.84}], "agreement": {"margin": 0.03, "all methods but RPBE": {"on_each_member's_sign": {"agree": 2, "disagree": 0}, "on_each_pair's_order": {"agree": 1, "disagree": 0}}, "all methods": {"on_each_member's_sign": {"agree": 2, "disagree": 0}, "on_each_pair's_order": {"agree": 1, "disagree": 0}}, "HSE06-D3(BJ) against r²SCAN+rVV10": {"on_each_member's_sign": {"agree": 2, "disagree": 0}, "on_each_pair's_order": {"agree": 1, "disagree": 0}, "mean_difference": 0.025, "mean_absolute_difference_as_percent_of_the_mean_size": 2.3, "mean_absolute_difference_in_changes_between_members_as_percent_of_their_mean_size": 11.6}, "rev-vdW-DF2 against r²SCAN+rVV10": {"on_each_member's_sign": {"agree": 2, "disagree": 0}, "on_each_pair's_order": {"agree": 1, "disagree": 0}, "mean_difference": 0.115, "mean_absolute_difference_as_percent_of_the_mean_size": 4.9, "mean_absolute_difference_in_changes_between_members_as_percent_of_their_mean_size": 11.6}, "ωB97M-V against r²SCAN+rVV10": {"on_each_member's_sign": {"agree": 2, "disagree": 0}, "on_each_pair's_order": {"agree": 1, "disagree": 0}, "mean_difference": -0.01, "mean_absolute_difference_as_percent_of_the_mean_size": 1.7, "mean_absolute_difference_in_changes_between_members_as_percent_of_their_mean_size": 8.4}, "RPBE against r²SCAN+rVV10": {"on_each_member's_sign": {"agree": 2, "disagree": 0}, "on_each_pair's_order": {"agree": 1, "disagree": 0}, "mean_difference": 0.235, "mean_absolute_difference_as_percent_of_the_mean_size": 10.0, "mean_absolute_difference_in_changes_between_members_as_percent_of_their_mean_size": 9.5}}}]}